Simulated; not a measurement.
{"material": "R-3 ZnTiO₃(0001) on R-3m Bi₂GeTe₄(0001)", "family": "junctions of semiconductors and insulators", "design": {"substrate": "Bi2GeTe4", "film": "ZnTiO3", "fit": 1}, "method": "One abrupt interface between two stoichiometric slabs in vacuum, at 0 K, with the film strained to the substrate. Indices are on the axes of each space group's standard setting. Each crystal was relaxed beforehand in r²SCAN+rVV10 in VASP. The learned potential PET-MAD ranked its faces and endings, and with D3 chose the arrangement, and but for magnetic metals and some other magnets set the film's thinning and inner displacements and each slab's far face, which DFT holds as they are. r²SCAN+rVV10 in our DFT code (PAW, 480 eV, dipole correction) relaxed up to 6 Å on each side of the interface, and the same atoms of each slab alone, for up to three pairs of endings. The values are those of the pair with the highest work of separation less the cost of its two cuts, which is the potential's less what the bare slabs gain in DFT. Band edges are those of the unstrained bulk crystals in HSE06, plus any spin–orbit shift, lined up by the atoms' potentials in each slab's middle, and followed to the interface along any field there. The spin–orbit shifts of Bi₂GeTe₄ are HSE06's own, on that build. They're how far the whole zone's edges move, against the mean potential, when the coupling is turned on. The spin–orbit shifts of ZnTiO₃ are from r²SCAN in VASP.", "check_against_measurements": {"summary": "The valence offsets were compared with published measurements on 103 pairs, whatever face was measured, and the conduction offsets on 40, many of them derived from measured gaps. They were 0.91 and 0.93 eV off (root mean square). Half of the valence offsets were within 0.38 eV, but 19 missed by over 1 eV, and the worst by 3.9 eV. Sorted afterwards, those with a face that is said to be made neutral by a partly filled plane, or with a warning of a field, did no better than predicting no change, and those with a gap of over 6 eV were about 1.2 eV off. The work and the dipole are unchecked. About a fifth of the library was added after this comparison: most of its magnets, ordered alloys and semimetals, every crystal of over 24 atoms, and those with Pr, Nd or a noble gas.", "properties": {"valence offset": {"bar": "missed, with a mean error in a change of 0.92 eV, against a bar of 0.35 and 1.76 for predicting no change", "least_change_taken_as_resolved": "0.95 eV"}, "conduction offset": {"bar": "missed, with a mean error in a change of 0.70 eV, against a bar of 0.35 and 1.42 for predicting no change", "least_change_taken_as_resolved": "0.95 eV"}}}, "known_limit": "Our DFT code often warns that a k-mesh, which is shifted off Γ, lacks the crystal's symmetry. For 107 bulk crystals with that warning, the HSE06 gaps were within 0.1 eV of VASP's. Its effect on the slabs is untested.", "warnings": ["Nothing tests how far the two crystals would react in time, or whether this interface could be grown. Other faces, endings or oxygen contents can give very different values."], "caution": "Some of these results are doubtful; see the notes after them.", "substrate": {"formula": "Bi2GeTe4", "space_group": "R-3m", "lattice_lengths_A": [4.333, 4.333, 42.277], "face": "(0001)", "cells_in_the_ending": 1, "outer_planes_before_relaxing": "Te, Bi at 1.7 Å", "on_the_relaxed_bare_face": "each element's outermost atom lies at a depth of 0.0 Å for Te, 1.7 Å for Bi and 5.5 Å for Ge", "hse06_gap_eV": 0.11, "r2scan_rvv10_gap_without_spin_orbit_coupling_eV": 0.88, "spin_orbit_coupling_included": true, "bare_ionisation_energy_eV": 5.15, "bare_electron_affinity_eV": 5.04}, "film": {"formula": "ZnTiO3", "space_group": "R-3", "lattice_lengths_A": [5.069, 5.069, 13.822], "face": "(0001)", "cells_in_the_ending": 1, "outer_planes_before_relaxing": "Zn, O₃ at 0.8 Å, Ti at 1.6 Å, Ti at 2.2 Å", "on_the_relaxed_bare_face": "each element's outermost atom lies at a depth of 0.0 Å for Zn, 0.3 Å for O and 1.1 Å for Ti", "note": "The lattice lengths are the unstrained crystal's, and the bare levels the strained film's.", "hse06_gap_eV": 4.74, "r2scan_rvv10_gap_without_spin_orbit_coupling_eV": 3.45, "spin_orbit_coupling_included": true, "bare_ionisation_energy_eV": 7.26, "bare_electron_affinity_eV": 2.53}, "fit": "3 cells of ZnTiO₃(0001) on 4 of Bi₂GeTe₄(0001), with [01-10] along [1-210], in 65.0 Å² and 176 atoms; the film is strained by −1.3% and −1.3% in the plane and +1.3% along its normal", "values": {"valence_offset_eV": -1.46, "conduction_offset_eV": 3.17, "work_of_separation_J_per_m2": 0.44, "shortest_distance_across_A": 2.92, "interface_dipole_eV": 0.65, "alignment": "straddling (type I), with the lower conduction edge in Bi₂GeTe₄ and the higher valence edge in Bi₂GeTe₄"}, "standard_errors": {}, "definitions": {"valence_offset_eV": "The film's valence edge less the substrate's.", "conduction_offset_eV": "The film's conduction edge less the substrate's.", "work_of_separation_J_per_m2": "The energy to part the interface into two relaxed slabs, with the film still strained.", "shortest_distance_across_A": "The shortest distance between an atom of the substrate and one of the film.", "interface_dipole_eV": "How far joining raises the film's levels against the substrate's, from where a common vacuum level puts them."}, "search": ["the learned potential PET-MAD, with D3's dispersion, relaxed 32 placings, and has a work of separation of 0.46 J/m² for this one", "Bi₂GeTe₄ ends, before relaxing and in one cell of its face, in Te, Bi at 1.7 Å", "ZnTiO₃ ends, before relaxing and in one cell of its face, in Zn, O₃ at 0.8 Å, Ti at 1.6 Å, Ti at 2.2 Å"], "other_endings": [], "bonding": "shortest distance across 2.92 Å (Zn–Te, the film's atom first); contacts within 1.17 times their covalent radii and 0.7 Å of both atoms' shortest: Zn–Te 4.6 per nm² at 2.92–2.98 Å", "structure": {"cell_A": [[8.665, 0.0, 0.0], [-4.333, 7.504, 0.0], [0.0, 0.0, 57.6]], "symbols": "Te Bi Te Ge Te Bi Te Te Bi Te Ge Te Bi Te Te Bi Te Ge Te Bi Te Te Bi Te Ge Te Bi Te Te Bi Te Ge Te Bi Te Te Bi Te Ge Te Bi Te Te Bi Te Ge Te Bi Te Te Bi Te Ge Te Bi Te Zn O O O Ti Ti O O O Zn Zn O O O Ti Ti O O O Zn Zn O O O Ti Ti O O O Zn Zn O O O Ti Ti O O O Zn Zn O O O Ti Ti O O O Zn Zn O O O Ti Ti O O O Zn Zn O O O Ti Ti O O O Zn Zn O O O Ti Ti O O O Zn Zn O O O Ti Ti O O O Zn Zn O O O Ti Ti O O O Zn Zn O O O Ti Ti O O O Zn Zn O O O Ti Ti O O O Zn", "substrate_atoms": 56, "positions_from_the_learned_potential_A": [[2.17, 1.25, 6.52], [-2.16, 3.75, 8.26], [0.0, 2.5, 10.37], [2.17, 1.25, 12.01], [-2.17, 3.75, 13.66], [0.0, 2.5, 15.75], [2.17, 1.25, 17.49], [2.17, 3.75, 20.61], [-0.0, 2.5, 22.36], [2.17, 1.25, 24.45], [0.0, 0.0, 26.1], [0.02, 2.53, 27.76], [2.16, 1.25, 29.89], [4.34, 7.44, 31.58], [0.0, 5.0, 6.52], [0.01, 0.0, 8.26], [-2.16, 6.26, 10.37], [-0.0, 5.0, 12.01], [-4.33, 7.5, 13.66], [-2.17, 6.25, 15.75], [0.0, 5.0, 17.49], [-0.0, 7.5, 20.61], [-2.17, 6.25, 22.36], [-0.0, 5.0, 24.45], [-2.17, 3.75, 26.1], [-2.2, 6.26, 27.75], [-0.02, 4.95, 29.82], [6.5, 3.75, 31.59], [6.5, 1.25, 6.52], [2.17, 3.75, 8.26], [4.33, 2.5, 10.37], [6.5, 1.25, 12.01], [2.17, 3.75, 13.66], [4.33, 2.5, 15.75], [6.5, 1.25, 17.49], [6.5, 3.75, 20.61], [4.33, 2.5, 22.36], [6.5, 1.25, 24.45], [4.33, -0.0, 26.1], [4.35, 2.47, 27.76], [6.46, 1.28, 29.82], [4.37, 0.04, 31.57], [4.34, 5.0, 6.52], [4.34, 0.0, 8.26], [2.17, 6.26, 10.37], [4.33, 5.0, 12.01], [-0.0, 7.5, 13.66], [2.17, 6.25, 15.75], [4.33, 5.0, 17.49], [4.33, 7.5, 20.61], [2.17, 6.25, 22.36], [4.33, 5.0, 24.45], [2.17, 3.75, 26.1], [2.17, 6.26, 27.74], [4.39, 5.02, 29.81], [2.1, 3.77, 31.56], [5.08, 1.16, 51.08], [-1.97, 7.04, 50.82], [-0.82, 4.63, 50.82], [0.7, 6.83, 50.82], [2.19, 6.17, 49.97], [-0.69, 6.17, 49.49], [3.5, 5.32, 48.61], [6.6, 0.22, 48.61], [0.81, 5.46, 48.61], [5.08, 1.17, 47.72], [2.19, 6.17, 47.04], [-0.55, 4.51, 46.16], [0.66, 7.13, 46.16], [-2.21, 6.86, 46.16], [-0.7, 6.17, 45.33], [5.08, 1.16, 44.78], [0.59, 5.32, 43.94], [3.72, 0.2, 43.94], [-2.07, 5.47, 43.94], [2.19, 6.17, 43.07], [-0.7, 6.17, 42.36], [0.9, 7.01, 41.5], [2.11, 4.63, 41.5], [3.57, 6.86, 41.5], [5.08, 1.17, 40.66], [2.19, 6.17, 40.11], [6.37, 0.32, 39.28], [0.83, 5.21, 39.28], [3.7, 5.47, 39.28], [-0.7, 6.17, 38.4], [5.09, 1.16, 37.69], [-1.99, 7.01, 36.87], [-0.78, 4.61, 36.82], [0.7, 6.86, 36.83], [2.2, 6.17, 35.91], [-0.7, 6.16, 35.49], [3.48, 5.28, 34.6], [6.66, 0.22, 34.61], [0.78, 5.5, 34.61], [5.08, 1.14, 34.15], [5.08, 6.17, 51.08], [2.37, 4.54, 50.82], [3.52, 2.13, 50.82], [5.03, 4.33, 50.82], [6.53, 3.67, 49.97], [3.64, 3.67, 49.49], [-0.83, 2.82, 48.61], [-2.06, 5.22, 48.61], [5.14, 2.96, 48.61], [5.08, 6.17, 47.72], [6.52, 3.67, 47.04], [3.79, 2.01, 46.16], [4.99, 4.63, 46.16], [2.12, 4.36, 46.16], [3.64, 3.67, 45.33], [5.08, 6.17, 44.78], [4.93, 2.82, 43.94], [3.72, 5.21, 43.94], [2.26, 2.97, 43.94], [6.52, 3.67, 43.07], [3.63, 3.67, 42.36], [5.23, 4.51, 41.5], [6.44, 2.13, 41.5], [-0.77, 4.36, 41.5], [5.08, 6.17, 40.66], [6.52, 3.67, 40.11], [-2.29, 5.32, 39.28], [5.16, 2.71, 39.28], [-0.63, 2.97, 39.28], [3.63, 3.66, 38.4], [5.07, 6.16, 37.7], [2.34, 4.53, 36.82], [3.56, 2.12, 36.86], [5.03, 4.37, 36.81], [6.52, 3.67, 35.91], [3.64, 3.66, 35.49], [-0.83, 2.8, 34.6], [-2.05, 5.24, 34.61], [5.13, 2.97, 34.61], [5.06, 6.18, 34.14], [0.75, 3.66, 51.08], [6.7, 2.04, 50.82], [3.52, 7.13, 50.82], [0.7, 1.83, 50.82], [2.19, 1.16, 49.97], [7.97, 1.17, 49.49], [3.5, 0.32, 48.61], [2.27, 2.72, 48.61], [0.81, 0.46, 48.61], [0.75, 3.67, 47.72], [2.19, 1.16, 47.04], [3.79, 7.01, 46.16], [0.66, 2.13, 46.16], [6.46, 1.86, 46.16], [7.97, 1.17, 45.33], [0.75, 3.67, 44.78], [0.59, 0.32, 43.94], [-0.61, 2.71, 43.94], [6.59, 0.47, 43.94], [2.19, 1.17, 43.07], [7.97, 1.16, 42.36], [0.9, 2.01, 41.5], [-2.23, 7.13, 41.5], [3.57, 1.86, 41.5], [0.75, 3.67, 40.66], [2.19, 1.16, 40.11], [2.04, 2.82, 39.28], [0.83, 0.2, 39.28], [3.7, 0.47, 39.28], [7.97, 1.17, 38.4], [0.75, 3.68, 37.69], [6.66, 2.02, 36.82], [3.54, 7.11, 36.83], [0.68, 1.87, 36.86], [2.19, 1.16, 35.98], [7.97, 1.18, 35.49], [3.48, 0.31, 34.69], [2.3, 2.71, 34.68], [0.81, 0.48, 34.69], [0.77, 3.68, 34.13]], "relaxed_positions_A": [[2.17, 1.25, 6.52], [-2.16, 3.75, 8.26], [0.0, 2.5, 10.37], [2.17, 1.25, 12.01], [-2.17, 3.75, 13.66], [0.0, 2.5, 15.75], [2.17, 1.25, 17.49], [2.17, 3.75, 20.61], [0.0, 2.5, 22.36], [2.17, 1.25, 24.45], [0.0, 0.0, 26.1], [0.04, 2.51, 27.76], [2.16, 1.25, 29.91], [4.35, 7.46, 31.6], [0.0, 5.0, 6.52], [0.01, 0.0, 8.26], [-2.16, 6.26, 10.37], [0.0, 5.0, 12.01], [-4.33, 7.5, 13.66], [-2.17, 6.25, 15.75], [0.0, 5.0, 17.49], [0.0, 7.5, 20.61], [-2.17, 6.25, 22.36], [0.0, 5.0, 24.45], [-2.17, 3.75, 26.1], [-2.17, 6.25, 27.76], [-0.0, 4.93, 29.84], [6.51, 3.73, 31.63], [6.5, 1.25, 6.52], [2.17, 3.75, 8.26], [4.33, 2.5, 10.37], [6.5, 1.25, 12.01], [2.17, 3.75, 13.66], [4.33, 2.5, 15.75], [6.5, 1.25, 17.49], [6.5, 3.75, 20.61], [4.33, 2.5, 22.36], [6.5, 1.25, 24.45], [4.33, 0.0, 26.1], [4.36, 2.47, 27.76], [6.45, 1.28, 29.82], [4.38, 0.0, 31.58], [4.34, 5.0, 6.52], [4.34, 0.0, 8.26], [2.17, 6.26, 10.37], [4.33, 5.0, 12.01], [0.0, 7.5, 13.66], [2.17, 6.25, 15.75], [4.33, 5.0, 17.49], [4.33, 7.5, 20.61], [2.17, 6.25, 22.36], [4.33, 5.0, 24.45], [2.17, 3.75, 26.1], [2.18, 6.24, 27.75], [4.39, 5.03, 29.83], [2.16, 3.76, 31.6], [5.08, 1.17, 51.07], [-1.96, 7.05, 50.81], [-0.81, 4.64, 50.81], [0.7, 6.83, 50.81], [2.2, 6.17, 49.96], [-0.69, 6.17, 49.48], [3.5, 5.33, 48.6], [6.61, 0.23, 48.6], [0.81, 5.46, 48.6], [5.08, 1.17, 47.71], [2.19, 6.17, 47.03], [-0.54, 4.51, 46.15], [0.66, 7.13, 46.15], [-2.21, 6.87, 46.15], [-0.7, 6.17, 45.32], [5.08, 1.17, 44.77], [0.6, 5.33, 43.93], [3.72, 0.21, 43.93], [-2.07, 5.48, 43.93], [2.19, 6.17, 43.06], [-0.7, 6.17, 42.35], [0.9, 7.02, 41.48], [2.11, 4.63, 41.49], [3.57, 6.87, 41.49], [5.08, 1.17, 40.65], [2.19, 6.17, 40.1], [6.37, 0.33, 39.27], [0.83, 5.21, 39.27], [3.71, 5.48, 39.27], [-0.7, 6.17, 38.4], [5.09, 1.16, 37.7], [-2.0, 7.01, 36.84], [-0.78, 4.61, 36.8], [0.7, 6.87, 36.81], [2.19, 6.17, 35.9], [-0.7, 6.17, 35.48], [3.47, 5.28, 34.58], [6.66, 0.22, 34.59], [0.78, 5.52, 34.59], [5.08, 1.15, 34.17], [5.08, 6.17, 51.07], [2.37, 4.54, 50.81], [3.52, 2.13, 50.81], [5.03, 4.33, 50.81], [6.53, 3.67, 49.96], [3.64, 3.67, 49.48], [-0.83, 2.83, 48.6], [-2.06, 5.23, 48.6], [5.14, 2.96, 48.6], [5.08, 6.17, 47.71], [6.53, 3.67, 47.03], [3.79, 2.01, 46.15], [5.0, 4.63, 46.15], [2.12, 4.37, 46.15], [3.64, 3.67, 45.32], [5.08, 6.17, 44.77], [4.93, 2.83, 43.93], [3.72, 5.21, 43.93], [2.26, 2.97, 43.93], [6.52, 3.67, 43.06], [3.64, 3.67, 42.35], [5.23, 4.51, 41.48], [6.44, 2.13, 41.49], [-0.76, 4.37, 41.49], [5.08, 6.17, 40.65], [6.53, 3.67, 40.1], [-2.29, 5.33, 39.27], [5.17, 2.71, 39.27], [-0.63, 2.97, 39.27], [3.64, 3.67, 38.4], [5.07, 6.17, 37.7], [2.33, 4.53, 36.8], [3.56, 2.13, 36.84], [5.03, 4.38, 36.8], [6.52, 3.67, 35.9], [3.64, 3.67, 35.47], [-0.84, 2.81, 34.59], [-2.04, 5.23, 34.59], [5.12, 2.98, 34.59], [5.06, 6.18, 34.19], [0.75, 3.67, 51.07], [6.7, 2.04, 50.81], [3.52, 7.14, 50.81], [0.7, 1.83, 50.81], [2.2, 1.17, 49.96], [7.97, 1.17, 49.48], [3.5, 0.33, 48.6], [2.27, 2.73, 48.6], [0.81, 0.46, 48.6], [0.75, 3.67, 47.71], [2.19, 1.17, 47.03], [3.79, 7.02, 46.15], [0.66, 2.13, 46.15], [6.46, 1.87, 46.15], [7.97, 1.17, 45.32], [0.75, 3.67, 44.77], [0.6, 0.33, 43.93], [-0.61, 2.71, 43.93], [6.59, 0.47, 43.93], [2.19, 1.17, 43.06], [7.97, 1.17, 42.35], [0.9, 2.01, 41.48], [-2.22, 7.13, 41.49], [3.57, 1.87, 41.49], [0.75, 3.67, 40.65], [2.19, 1.17, 40.1], [2.04, 2.83, 39.27], [0.83, 0.21, 39.27], [3.71, 0.47, 39.27], [7.97, 1.17, 38.4], [0.75, 3.68, 37.7], [6.66, 2.02, 36.8], [3.55, 7.12, 36.81], [0.68, 1.88, 36.84], [2.19, 1.17, 35.97], [7.97, 1.18, 35.48], [3.47, 0.31, 34.67], [2.3, 2.7, 34.66], [0.81, 0.5, 34.66], [0.77, 3.68, 34.18]], "largest_force_eV_per_A": 0.012}, "notes_on_the_results": {"warnings": ["Spin–orbit coupling may close or invert Bi₂GeTe₄'s gap, so its edges may be out by a few tenths of an eV.", "The comparison with measurements had no search of the whole zone, and took every spin–orbit shift from r²SCAN, so it doesn't test how the edges of Bi₂GeTe₄ are found here."]}, "run_times": ["structure search with the learned potential PET-MAD and D3 (176 atoms): 274 s on 16 vCPUs (AMD EPYC).", "r²SCAN+rVV10 potentials and edges of a bulk crystal in our DFT code, 2 runs (7 to 10 atoms): 7 to 10 s each on 16 vCPUs (AMD EPYC).", "HSE06 band edges of a bulk crystal in our DFT code, 2 runs (7 to 10 atoms): 10 to 14 s each on 16 vCPUs (AMD EPYC).", "r²SCAN+rVV10 relaxation of a slab in our DFT code, 3 runs (56 to 176 atoms): 64 to 919 s each on 16 vCPUs (Intel Xeon).", "r²SCAN+rVV10 single point of a slab in our DFT code (176 atoms): 638 s on 60 vCPUs (AMD EPYC).", "r²SCAN+rVV10 single point of a slab in our DFT code, 2 runs (56 to 120 atoms): 131 to 161 s each on 16 vCPUs (Intel Xeon).", "HSE06 band edges of Bi₂GeTe₄, at listed points and over the zone, in our DFT code (7 atoms): 21 s on 16 vCPUs (Intel Xeon).", "HSE06 band edges of Bi₂GeTe₄ over the zone, without and with spin–orbit coupling, each started from r²SCAN, in our DFT code (7 atoms): 93 s on 16 vCPUs (Intel Xeon).", "HSE06 band edges of ZnTiO₃, at listed points and over the zone, in our DFT code (10 atoms): 15 s on 16 vCPUs (AMD EPYC)."]}